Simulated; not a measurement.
{"material": "a (111) superlattice of perovskite CaTiO₃ and CaZrO₃, with 2 and 2 planes of cations in turn, stress-free", "wanted": "its energy against competing phases", "series": ["a (111) superlattice of perovskite CaTiO₃ and CaZrO₃, stress-free: the number of planes of each changes", "a (111) superlattice of perovskite CaTiO₃ and another oxide, with 2 and 2 planes of cations in turn, stress-free: that oxide changes"], "method": "Plane-wave PAW DFT in VASP 6.6.1 (a patched build, r10), at 0 K and without spin, in a neutral periodic cell, Ca₈Ti₄Zr₄O₂₄. It has a cutoff of 600 eV, mostly the GW potentials, a correction for Pulay stress, and 8 k-points, moved a quarter of a step off Γ. The learned potential PET-MAD searched for distortions from 34 shaken starts, and PBEsol relaxed its lowest 2 minima and went on from the lowest. Each functional relaxed the atoms and the lattice itself, and went on downhill wherever a vibration at Γ was unstable, alone or with a strain, whose stiffness was taken from the learned potential. So only distortions with this cell's period were tried. Each other phase has its own search and relaxations, in a cell and on a k-mesh of its own. HSE06's energies are for the r²SCAN+rVV10 structures, as PBEsol's on a fine k-mesh plus the hybrid's change from it on a coarse one.", "definitions": "A formula unit is that of the undoped host, CaTiO₃, with its share of any added or missing atoms. Energies have no zero-point or thermal part, and no surfaces. A cell's framework is the bonds of the cations on Ti's sites, up to 1.3 times each one's mean length. The cell counts as its phase while it keeps most of the ideal framework's bonds, gains few others, and keeps roughly its shape, so it may be tilted, distorted, or rebuilt around a dopant. Coordinations are Hoppe's effective ones. Other compounds of these elements, which weren't tried, may lie lower.", "known_errors": ["These energies have no check against measurements for such oxides.", "No superlattice has a check against measurements.", "In four cases, finer k-meshes moved these energies by up to 1.5 meV per formula unit (6% of that difference), and HSE06's by up to 4 meV (1% of that one).", "The learned potential slightly favours polar forms. Of the first 135 cells that were searched again from another seed, two ended lower, by 1 and 4 meV per formula unit. "], "a_formula_unit_could_split_into": {"perovskite CaTiO₃": 0.5, "perovskite CaZrO₃": 0.5}, "its energy over the compounds into which it could split, in meV per formula unit": {"r²SCAN+rVV10": 79.1, "PBEsol": 71.6, "LDA": 75.7, "HSE06": 78.9, "methods_agree_on_the_sign": "yes"}, "each_phase_in_r²SCAN+rVV10": {"perovskite": {"space_group": "Pc", "a_b_c_A": [3.912, 3.912, 3.898], "volume_per_formula_unit_A3": 59.63, "mean_bond_A_and_coordination": {"Ca": [2.448, 6.9], "Ti": [1.972, 6.0], "Zr": [2.08, 6.0]}, "framework's_bonds": {"ideal": 48, "lost": 0, "new": 0}, "largest_shift_from_an_ideal_site_A": 0.69, "HSE06_gap_eV": 4.44}, "perovskite CaTiO₃": {"space_group": "Pnma", "a_b_c_A": [3.813, 3.813, 3.802], "volume_per_formula_unit_A3": 55.25, "mean_bond_A_and_coordination": {"Ca": [2.462, 7.7], "Ti": [1.953, 6.0]}, "framework's_bonds": {"ideal": 24, "lost": 0, "new": 0}, "largest_shift_from_an_ideal_site_A": 0.44, "HSE06_gap_eV": 3.97}, "perovskite CaZrO₃": {"space_group": "Pnma", "a_b_c_A": [4.003, 4.003, 3.995], "volume_per_formula_unit_A3": 63.97, "mean_bond_A_and_coordination": {"Ca": [2.438, 6.3], "Zr": [2.098, 6.0]}, "framework's_bonds": {"ideal": 24, "lost": 0, "new": 0}, "largest_shift_from_an_ideal_site_A": 0.65, "HSE06_gap_eV": 5.68}}, "run_times": ["a search with the learned potential PET-MAD, 3 runs (20 to 40 atoms): 64 to 251 s each on 16 vCPUs (AMD EPYC).", "PBEsol relaxation in VASP, 3 runs (40 atoms): 227 to 289 s each on 32 vCPUs (AMD EPYC, Intel Xeon).", "PBEsol forces on displaced atoms in VASP, 7 runs (40 atoms): 1,166 to 2,264 s each on 32 vCPUs (AMD EPYC, Intel Xeon).", "r²SCAN+rVV10 relaxation in VASP (40 atoms): 758 s on 32 vCPUs (AMD EPYC).", "PBEsol permittivity and Born charges by perturbation theory in VASP, 2 runs (40 atoms): 1,791 to 1,995 s each on 32 vCPUs (AMD EPYC, Intel Xeon).", "r²SCAN+rVV10 forces on displaced atoms in VASP, 4 runs (40 atoms): 898 to 1,208 s each on 32 vCPUs (AMD EPYC).", "r²SCAN+rVV10 relaxation under constant forces in VASP, 2 runs (40 atoms): 842 to 1,438 s each on 32 vCPUs (AMD EPYC).", "r²SCAN+rVV10 levels on a fine mesh in VASP (40 atoms): 1,096 s on 32 vCPUs (Intel Xeon).", "PBEsol relaxation under constant forces in VASP, 2 runs (40 atoms): 379 to 407 s each on 32 vCPUs (AMD EPYC).", "PBEsol levels on a fine mesh in VASP, 2 runs (40 atoms): 377 to 622 s each on 32 vCPUs (AMD EPYC, Intel Xeon).", "LDA relaxation in VASP (40 atoms): 490 s on 32 vCPUs (AMD EPYC).", "LDA forces on displaced atoms in VASP, 3 runs (40 atoms): 197 to 1,050 s each on 32 vCPUs (AMD EPYC, Intel Xeon).", "LDA permittivity and Born charges by perturbation theory in VASP (40 atoms): 3,546 s on 32 vCPUs (Intel Xeon).", "LDA relaxation under constant forces in VASP, 2 runs (40 atoms): 315 to 379 s each on 32 vCPUs (AMD EPYC).", "LDA levels on a fine mesh in VASP (40 atoms): 458 s on 32 vCPUs (AMD EPYC).", "HSE06 single point in VASP, 3 runs (20 to 40 atoms): 455 to 2,272 s each on 32 vCPUs (AMD EPYC).", "dielectric-dependent hybrid single point in VASP (40 atoms): 933 s on 32 vCPUs (AMD EPYC).", "PBEsol relaxation in VASP, 4 runs (20 atoms): 86 to 145 s each on 16 vCPUs (AMD EPYC, Intel Xeon).", "PBEsol forces on displaced atoms in VASP, 4 runs (20 atoms): 560 to 636 s each on 16 vCPUs (AMD EPYC).", "r²SCAN+rVV10 relaxation in VASP, 2 runs (20 atoms): 630 to 686 s each on 16 vCPUs (AMD EPYC).", "PBEsol permittivity and Born charges by perturbation theory in VASP, 2 runs (20 atoms): 764 to 872 s each on 16 vCPUs (AMD EPYC).", "r²SCAN+rVV10 forces on displaced atoms in VASP, 5 runs (20 atoms): 498 to 1,066 s each on 16 vCPUs (AMD EPYC, Intel Xeon).", "LDA relaxation in VASP, 2 runs (20 atoms): 141 to 154 s each on 16 vCPUs (AMD EPYC).", "LDA forces on displaced atoms in VASP, 3 runs (20 atoms): 151 to 623 s each on 16 vCPUs (AMD EPYC).", "PBEsol levels on a fine mesh in VASP, 2 runs (20 atoms): 107 to 126 s each on 16 vCPUs (AMD EPYC, Intel Xeon)."]}